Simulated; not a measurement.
{"property": "local vibrational modes of a defect", "host": "SiGe, ordered as zinc blende (the real alloy is random)", "formula": "SiGe", "defect": "N on a site of Si", "symbol": "N_Si", "charge": "+1", "space_group_of_the_host": "F-43m", "series": ["Local modes of an atom on a site of Si in SiGe, ordered as zinc blende (the real alloy is random)", "Local modes of N_Si in SiGe, ordered as zinc blende (the real alloy is random), by charge", "Local modes of N_Si(+1) across hosts"], "method": "Every value is calculated by DFT, and not measured, in the plane-wave PAW program VASP 6.6.1, and is in the meta-GGA r²SCAN unless it's under another method's name. The cell has 64 sites, on the lattice of r²SCAN in our DFT code, with a shifted 2×2×2 k-mesh, a cutoff of 500 eV and the PAW files Ge_d, N_GW_new and Si. Its charge has a uniform background, and its forces no correction for that. Each run began with a rough one in PBEsol, from neutral atoms, whose mismatch in charge can set off a BRMIX warning there. The form and spin that it starts from were the lowest at this charge in HSE06, in a search of many sites, shapes and spins in our DFT code, in which this charge is stable for some Fermi levels. That leaves out states whose carrier spreads into the host's bands. Such a search misses a lower form in about 4% of cases. r²SCAN relaxed that start, and moved the light atom (N#1) by ±0.02 Å along three axes. The other force constants began as the perfect supercell's in r²SCAN, with guessed springs for new bonds. Those that a local mode needs were then calculated, by further moves along it, until at least 95% of it lay along calculated moves. That analysis is by our own code. To compare methods, r²SCAN, the screened hybrid HSE06 and the GGAs PBEsol and RPBE were each set to relax the defect in a cell of 64 sites with one k-point, and to move it there along the highest of those modes, up to three (only the highest of a degenerate set), allowing for a small change in their shape. All keep that one lattice. Each method's own would change its values. There is no dispersion term, spin–orbit coupling, temperature or zero-point expansion of the lattice.", "lab_check": "For modes of heavier atoms, r²SCAN passed a check against 45 measured lines in semiconductors, with none in an oxide. It found no mode for one. Its harmonic values of the rest were 2.0% off on average and 9% at worst, and its changes between defects in one host were 8% off, with the right sign in 269 of the 270 that were over 3%. HSE06 was about 2% off, and PBEsol and RPBE 3 to 4% too low. Over both H and heavier atoms, 45 isotope shifts were 4.6% off. Most of the measured lines were read in abstracts, reviews and tables, and no mode in a gap of the host's bands was among them.", "known_error": "No larger cell was tried in this host. In silicon, a cell of this size with this k-mesh mostly gave wavenumbers up to 3% lower than one of 216 sites, and another structure for H beside Pt or Ag. Harder PAW files at 950 eV changed 115 defects' modes by 0.5% on average and 7% at most. Moving every atom changed three defects' by at most 0.2%. A mode near a band's edge can count as local in one cell and not in another, and one can be missed if it's weakly localised, above all in a gap, or if it lies mostly on a displaced neighbour. Under 1,000 cm⁻¹ HSE06's values, which come from its forces, are now and then rough. ", "definitions": "A local mode here lies outside the perfect crystal's phonon bands (over 1% above their top, or in a gap and 2.5% clear of them), and has at least 30% of its kinetic energy on the light atoms and their neighbours. The defect's other atoms may have modes of their own, which are given apart, and only where they were calculated and lie over 2% above the bands. The point group is that of the atoms within about 3 Å of the defect, to 0.05 Å. Modes that it makes degenerate are given as one, at their mean, since the cell's shape and its k-points can split them, and can lower the point group too. Wavenumbers are harmonic unless they're called anharmonic, and are for each element's commonest isotope. Whether a mode shows in infrared absorption or Raman scattering isn't calculated. A light atom's force constants and own wavenumbers are with every other atom held, along its three principal axes, and aren't lines of a spectrum. Its quartiles are those of the wavenumbers among which its kinetic energy along that axis is shared once all atoms move. Inside the host's bands these are rough, since they rest mostly on the perfect crystal's force constants, and are no sharp lines. A small v is a vacancy.", "notes": ["The perfect host's force constants were calculated with the PAW file Ge_d_GW in place of Ge_d."], "structure_in_r²SCAN": {"shape": "One N lies on a 4-fold site of Si, with 4 Ge at 2.14 Å.", "point_group": "Td", "atoms_Å": {"N#1": "0.000 0.000 0.000", "Ge#2": "1.237 -1.237 1.237", "Ge#3": "-1.237 -1.236 -1.237", "Ge#4": "1.237 1.238 -1.238", "Ge#5": "-1.238 1.237 1.237"}, "largest_force_left_eV/Å": 0.009}, "electrons_in_r²SCAN": {"net_spin_μB": 0, "least_gap_within_one_spin_at_the_k_point_eV": 0.64, "energies_of_other_net_spins_above_it_unrelaxed_with_64_sites_and_one_k_point_eV": {"2 μB": 0.6}}, "top_of_the_host's_phonon_bands_in_r²SCAN": "416 cm⁻¹, from the force constants of a perfect cell of 216 sites.", "local_modes": [{"r²SCAN_wavenumber_cm⁻¹": 424, "degeneracy": 3, "split_in_this_cell_into_cm⁻¹": [424, 424, 423], "lies": "2% above the host's phonon bands", "shares_of_its_kinetic_energy": {"N#1": 0.6, "Ge#2": 0.02, "Ge#3": 0.02, "Ge#5": 0.02, "Ge#4": 0.02}, "isotopes_in_r²SCAN": [{"change": "¹⁵N in place of ¹⁴N at N#1", "no_value": "It then mixes with other modes, or no longer counts as local."}], "by_method_with_64_sites_and_one_k_point_cm⁻¹": {"r²SCAN": 421, "HSE06": 433, "PBEsol": 411, "RPBE": 415}, "methods'_range_as_%_of_their_mean": 5.1}], "light_atoms_in_r²SCAN": [{"atom": "N#1", "neighbours_Å": {"Ge#3": 2.142, "Ge#2": 2.142, "Ge#5": 2.143, "Ge#4": 2.143}, "principal_axes": [{"axis": "-0.66 -0.10 -0.75", "force_constant_eV/Å²": 8.11, "own_wavenumber_cm⁻¹": 397, "quartiles_cm⁻¹": [370, 420, 420]}, {"axis": "0.12 -0.99 0.03", "force_constant_eV/Å²": 8.09, "own_wavenumber_cm⁻¹": 396, "quartiles_cm⁻¹": [370, 420, 420]}, {"axis": "0.74 0.08 -0.66", "force_constant_eV/Å²": 8.06, "own_wavenumber_cm⁻¹": 396, "quartiles_cm⁻¹": [370, 420, 420]}]}], "bonds_by_method_with_64_sites_and_one_k_point_Å": {"mean from N#1 to Ge#3, Ge#2, Ge#5 and Ge#4": {"r²SCAN": 2.143, "HSE06": 2.129, "PBEsol": 2.128, "RPBE": 2.147}}, "host_crystal": {"primitive_cell_Å": ["2.7734 -2.7734 0.0000", "-2.7734 0.0000 -2.7734", "2.7734 2.7734 0.0000"], "supercell_matrices": {"64 sites": [[2, 4, 2], [2, 0, 2], [2, 0, -2]]}}, "run_times": ["r²SCAN relaxation, force constants and local modes, in VASP, in the small cell, on a 2×2×2 k-mesh (64 atoms): 2,175 s on 32 vCPUs (AMD EPYC).", "r²SCAN relaxation and displacements, in VASP, in the small cell (64 atoms): 521 s on 16 vCPUs (AMD EPYC).", "HSE06 relaxation and displacements, in VASP, in the small cell (64 atoms): 683 s on 32 vCPUs (Intel Xeon).", "PBEsol relaxation and displacements, in VASP, in the small cell (64 atoms): 264 s on 16 vCPUs (AMD EPYC).", "RPBE relaxation and displacements, in VASP, in the small cell (64 atoms): 189 s on 16 vCPUs (AMD EPYC).", "r²SCAN single point at another spin, in VASP, in the small cell (64 atoms): 240 s on 16 vCPUs (AMD EPYC)."]}